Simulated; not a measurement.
{"series": "Core-level shifts of In in germanium", "what_changes": "its site, its partner and the charge", "about": "These values are gathered from the members' own records, and the series may have further members that aren't given here. A pair of members is compared in the methods that have both. The methods disagree on it if two put it in opposite orders, each by more than any stated margin, and it's otherwise too close to tell if one is within that margin. Signs are counted likewise. A percentage is null where the mean size is within the margin. Agreement between methods doesn't show that they're right.", "quantities": [{"quantity": "its In 3d shift, against the line of In_Ge(-1) in the same crystal, in eV", "methods_and_checks": ["Each is a ΔSCF shift in VASP, with a whole core hole, on r²SCAN's structure in a cell of 216 sites, and is positive for a higher binding energy. A small v is a vacancy. This method missed its lab check: r²SCAN's shifts of hosts' atoms were a mean 56% off those measured for the same bonds at surfaces, at interfaces and in films, mostly too large at charged defects and too small at neutral ones, and its shifts of guests were 89% off. That of Si–H in silicon had the wrong sign, and no metal's line was checked. With one k-point, atoms that should be alike beside a deep defect in silicon can differ in their places and shifts, and the most shifted of them is the one given. This host's narrow gap probably gives it the same error."], "members": [{"member": "As_Ge–In_Ge(0)", "note": "The In has 3 Ge at 2.55 to 2.56 Å and 1 As at 2.62 Å.", "r²SCAN": 0.5, "HSE06": 0.51, "PBEsol": 0.45}, {"member": "Bi_Ge–In_Ge(0)", "note": "The In has 3 Ge at 2.53 to 2.54 Å and 1 Bi at 2.81 Å.", "r²SCAN": 0.46, "HSE06": 0.47, "PBEsol": 0.41}, {"member": "C_Ge–In_Ge(-1)", "note": "The In has 1 C at 2.27 Å and 3 Ge at 2.60 to 2.61 Å.", "r²SCAN": 0.26, "HSE06": 0.27, "PBEsol": 0.22}, {"member": "In_Ge–F_i(0)", "note": "The In has 1 F at 2.14 Å and 3 Ge at 2.52 to 2.53 Å.", "r²SCAN": 0.65, "HSE06": 0.65, "PBEsol": 0.55}, {"member": "In_Ge–H_i(0)", "note": "The In has 1 H at 1.88 Å and 3 Ge at 2.52 to 2.55 Å.", "r²SCAN": 0.75, "HSE06": 0.76, "PBEsol": 0.66}, {"member": "In_Ge–Li_i(0)", "note": "The In has 4 Ge at 2.51 to 2.60 Å and 1 Li at 2.59 Å.", "r²SCAN": 0.43, "HSE06": 0.44, "PBEsol": 0.39}, {"member": "In_Ge–N_Ge(0)", "note": "The In has 1 N at 2.34 Å and 3 Ge at 2.60 to 2.61 Å. With the hole the lowest empty level lies only 0.09 eV in PBEsol above the highest filled one, at this k-point. So some charge may have fallen towards that hole, or another final state may lie close by, and this shift is less sure.", "r²SCAN": 0.79, "HSE06": 0.81, "PBEsol": 0.68}, {"member": "In_Ge–P_Ge(0)", "note": "The In has 1 P at 2.56 Å and 3 Ge at 2.56 Å.", "r²SCAN": 0.53, "HSE06": 0.54, "PBEsol": 0.48}, {"member": "In_Ge–S_Ge(+1)", "note": "The In has 3 Ge at 2.56 Å and 1 S at 2.68 Å. With the hole the lowest empty level lies only 0.19 eV in PBEsol above the highest filled one, at this k-point. So some charge may have fallen towards that hole, or another final state may lie close by, and this shift is less sure.", "r²SCAN": 1.0, "HSE06": 1.02, "PBEsol": 0.89}, {"member": "In_Ge–Sb_Ge(0)", "note": "The In has 3 Ge at 2.54 Å and 1 Sb at 2.74 Å.", "r²SCAN": 0.44, "HSE06": 0.45, "PBEsol": 0.4}, {"member": "In_Ge–Si_Ge(-1)", "note": "The In has 1 Si at 2.52 Å and 3 Ge at 2.56 Å.", "r²SCAN": -0.01, "HSE06": -0.01, "PBEsol": -0.01}, {"member": "In_Ge–v_Ge(-1)", "note": "The In has 6 Ge at 2.83 to 2.88 Å. In the search for starts, another spin was too close to this closed shell to tell which is lower. With the hole the far atoms feel only part of the charge that they do of a hole in the perfect crystal (70% in r²SCAN and 59% in PBEsol). So some charge may have fallen towards that hole, or another final state may lie close by, and this shift is less sure.", "r²SCAN": 0.38, "HSE06": 0.46, "PBEsol": 0.27}, {"member": "In_Ge–v_Ge(-3)", "note": "The In has 6 Ge at 2.82 to 2.83 Å.", "r²SCAN": -0.06, "HSE06": -0.02}], "agreement": {"margin": 0.1, "all methods": {"on_each_member's_sign": {"agree": 11, "disagree": 0, "too_close_to_tell": 2}, "on_each_pair's_order": {"agree": 57, "disagree": 0, "too_close_to_tell": 21}}, "HSE06 against r²SCAN": {"on_each_member's_sign": {"agree": 11, "disagree": 0, "too_close_to_tell": 2}, "on_each_pair's_order": {"agree": 60, "disagree": 0, "too_close_to_tell": 18}, "mean_difference": 0.0177, "mean_absolute_difference_as_percent_of_the_mean_size": 3.7, "mean_absolute_difference_in_changes_between_members_as_percent_of_their_mean_size": 5.6}, "PBEsol against r²SCAN": {"on_each_member's_sign": {"agree": 11, "disagree": 0, "too_close_to_tell": 1}, "on_each_pair's_order": {"agree": 48, "disagree": 0, "too_close_to_tell": 18}, "mean_difference": -0.0658, "mean_absolute_difference_as_percent_of_the_mean_size": 12.7, "mean_absolute_difference_in_changes_between_members_as_percent_of_their_mean_size": 13.8}}}]}